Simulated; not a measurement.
{"formula": "IrSi3P3", "space_group": "P2_1", "property": "Bader charges", "method": {"name": "r²SCAN, with Bader's analysis of the density", "program": "our DFT code", "known_error": "In our tests on over 100 crystals, our DFT code's and VASP's mean charges of an element differed by 0.01 e in the median, and by about 0.3 e at most, in perchlorates, where our DFT code's match a calculation with all the electrons."}, "notes": ["Sites are numbered by element in the order of the structure's list, and are given only where an element's atoms differ by 0.05 e or more.", "A Bader charge is not an oxidation state: in a salt it's usually smaller, and in an alloy it also counts how the atoms share the space.", "Our own script averages the atoms' charges, and gives any maximum of the density on a bond between two like atoms of a non-metal or metalloid to those atoms.", "The values leave out spin–orbit coupling.", "The remaining notes are on the crystal's structure and ground state.", "The gap in r²SCAN is typically 20 to 30% too narrow, by our tests."], "caution": "The crystal's structure or ground state is in some doubt; see the notes after the results.", "values": {"mean_charges_e": {"Ir": -0.97, "Si": 1.68, "P": -1.36}, "charges_of_unlike_sites_e": {"Si1": 1.73, "Si2": 1.77, "Si3": 1.7, "Si4": 1.62, "Si5": 1.29, "Si6": 1.99, "P1": -1.68, "P2": -1.02, "P3": -1.36, "P4": -1.38, "P5": -1.35, "P6": -1.37}, "mean_basin_volumes_Å3": {"Ir": 21.0, "Si": 10.0, "P": 21.9}}, "structure": {"cell": {"a": 6.078, "b": 5.884, "c": 13.041, "beta": 90.04}, "sites": [["Ir", "2a", 0.0154, 0, 0.12], ["Ir", "2a", 0.4861, 0.9276, 0.6205], ["Si", "2a", 0.0295, 0.8787, 0.8272], ["Si", "2a", 0.1245, 0.8687, 0.5724], ["Si", "2a", 0.13, 0.8931, 0.2852], ["Si", "2a", 0.34, 0.4292, 0.8185], ["Si", "2a", 0.4161, 0.3021, 0.5489], ["Si", "2a", 0.438, 0.4614, 0.0707], ["P", "2a", 0.0596, 0.4788, 0.5705], ["P", "2a", 0.0955, 0.6177, 0.0523], ["P", "2a", 0.1445, 0.5071, 0.3191], ["P", "2a", 0.3681, 0.0424, 0.7883], ["P", "2a", 0.3866, 0.0744, 0.0729], ["P", "2a", 0.4718, 0.0408, 0.3254]], "relaxed_in": "r²SCAN", "starting_structure": "a guess, made by putting other elements into another crystal's structure, and relaxing or resizing it with learned potentials"}, "ground_state": {"method": "r²SCAN", "program": "our DFT code", "energy_above_hull_meV_per_atom": 31, "magnetic_order": "none"}, "notes_on_the_results": {"notes": ["The remaining notes are on the crystal's structure and ground state.", "The crystal lies 31 meV per atom above another structure of this formula, one from our own calculations in space group Cm."]}, "run_times": {"this_property": ["Our DFT code, r²SCAN single point with Bader charges (28 atoms, 100 k-points): 31 s on 16 vCPUs (AMD EPYC)."]}}